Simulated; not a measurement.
{"series": "Wet etching by OH⁻, with 3 further water molecules: Si–GeH₃, with H or OH on the centre", "what_changes": "the number of OH groups on the centre", "about": "These values are gathered from the members' own records, and the series may have further members that aren't given here. A pair of members is compared in the methods that have both. The methods disagree on it if two put it in opposite orders, each by more than any stated margin, and it's otherwise too close to tell if one is within that margin. Signs are counted likewise. A percentage is null where the mean size is within the margin. Agreement between methods doesn't show that they're right.", "quantities": [{"quantity": "the free-energy barrier at 25 °C, in kJ/mol, as the largest rise from the separate reactants, their complex or an intermediate", "methods_and_checks": ["Each cluster is a free molecule, whose name gives the bond that breaks after a dash, or as atoms 1 and 2 of its SMILES, and one step's rate isn't a film's etch rate. The functionals' values are def2-TZVPD single points by PySCF 2.15.1, in SMD water unless another continuum is named, on B3LYP-D4's structures, which a learned potential proposed, and with B3LYP-D4's vibrations. Any CCSD(T) is Psi4 1.11's DLPNO, with MP2's correction to the basis limit and ωB97M-V's solvation. The separate reactants are the cluster alone, and the etchant with its waters, each at 1 mol/L but for water, which is pure. Every method's barrier is along the path whose top is the lowest found by ωB97M-V, though it may start from a minimum beside that path, and every method's highest free energy is on that same path, which needn't be the lowest by the other methods. These calculations missed their check against measurements. ωB97M-V's barriers are 13 kJ/mol (17%) off on average for molecules in water, and order 49 of 53 clearly different pairs rightly, but its differences are about as far off as the measured ones are large. Against films' etch rates it's 27 kJ/mol (30%) off for Si, Ge and their compounds, and 44 (54%) too low for metals' oxides. It orders only 24 of 35 clear pairs of films rightly, and wrongly makes nitride faster than silica in dilute HF, and Ge slower than Si in H₂O₂.", "Water's own path also runs in such a bath, so a barrier above water's doesn't mean that this etchant slows the step."], "members": [{"member": "SiH₃–GeH₃", "note": "Associative.", "ωB97M-V": 52.7, "PBE0-D3(BJ)": 55.5, "r²SCAN-D4": 51.6, "LC-ωPBE-D3(BJ)": 58.7, "CCSD(T)": 58.2, "ωB97M-V in C-PCM": 45.9}, {"member": "SiH₂(OH)–GeH₃", "note": "Associative.", "ωB97M-V": 59.2, "PBE0-D3(BJ)": 63.0, "r²SCAN-D4": 57.3, "LC-ωPBE-D3(BJ)": 62.3, "CCSD(T)": 69.0, "ωB97M-V in C-PCM": 54.8}, {"member": "SiH(OH)₂–GeH₃", "note": "Associative.", "ωB97M-V": 45.3, "PBE0-D3(BJ)": 50.9, "r²SCAN-D4": 48.4, "LC-ωPBE-D3(BJ)": 46.4, "CCSD(T)": 49.4, "ωB97M-V in C-PCM": 40.0}, {"member": "Si(OH)₃–GeH₃", "note": "Associative.", "ωB97M-V": 51.4, "PBE0-D3(BJ)": 59.3, "r²SCAN-D4": 54.9, "LC-ωPBE-D3(BJ)": 55.0, "ωB97M-V in C-PCM": 53.8}], "agreement": {"margin": 4.0, "all methods": {"on_each_member's_sign": {"agree": 4, "disagree": 0}, "on_each_pair's_order": {"agree": 2, "disagree": 0, "too_close_to_tell": 4}}, "PBE0-D3(BJ) against ωB97M-V": {"on_each_member's_sign": {"agree": 4, "disagree": 0}, "on_each_pair's_order": {"agree": 4, "disagree": 0, "too_close_to_tell": 2}, "mean_difference": 5.02, "mean_absolute_difference_as_percent_of_the_mean_size": 9.6, "mean_absolute_difference_in_changes_between_members_as_percent_of_their_mean_size": 39.8}, "r²SCAN-D4 against ωB97M-V": {"on_each_member's_sign": {"agree": 4, "disagree": 0}, "on_each_pair's_order": {"agree": 3, "disagree": 0, "too_close_to_tell": 3}, "mean_difference": 0.9, "mean_absolute_difference_as_percent_of_the_mean_size": 4.6, "mean_absolute_difference_in_changes_between_members_as_percent_of_their_mean_size": 47.4}, "LC-ωPBE-D3(BJ) against ωB97M-V": {"on_each_member's_sign": {"agree": 4, "disagree": 0}, "on_each_pair's_order": {"agree": 4, "disagree": 0, "too_close_to_tell": 2}, "mean_difference": 3.45, "mean_absolute_difference_as_percent_of_the_mean_size": 6.6, "mean_absolute_difference_in_changes_between_members_as_percent_of_their_mean_size": 35.3}, "ωB97M-V in C-PCM against ωB97M-V": {"on_each_member's_sign": {"agree": 4, "disagree": 0}, "on_each_pair's_order": {"agree": 4, "disagree": 0, "too_close_to_tell": 2}, "mean_difference": -3.53, "mean_absolute_difference_as_percent_of_the_mean_size": 9.1, "mean_absolute_difference_in_changes_between_members_as_percent_of_their_mean_size": 66.3}, "CCSD(T) against ωB97M-V": {"on_each_member's_sign": {"agree": 3, "disagree": 0}, "on_each_pair's_order": {"agree": 3, "disagree": 0}, "mean_difference": 6.47, "mean_absolute_difference_as_percent_of_the_mean_size": 12.3, "mean_absolute_difference_in_changes_between_members_as_percent_of_their_mean_size": 41.0}}}, {"quantity": "the path's highest free energy above the separate reactants at 25 °C, in kJ/mol", "methods_and_checks": ["Each cluster is a free molecule, whose name gives the bond that breaks after a dash, or as atoms 1 and 2 of its SMILES, and one step's rate isn't a film's etch rate. The functionals' values are def2-TZVPD single points by PySCF 2.15.1, in SMD water unless another continuum is named, on B3LYP-D4's structures, which a learned potential proposed, and with B3LYP-D4's vibrations. Any CCSD(T) is Psi4 1.11's DLPNO, with MP2's correction to the basis limit and ωB97M-V's solvation. The separate reactants are the cluster alone, and the etchant with its waters, each at 1 mol/L but for water, which is pure. Every method's barrier is along the path whose top is the lowest found by ωB97M-V, though it may start from a minimum beside that path, and every method's highest free energy is on that same path, which needn't be the lowest by the other methods. These calculations missed their check against measurements. ωB97M-V's barriers are 13 kJ/mol (17%) off on average for molecules in water, and order 49 of 53 clearly different pairs rightly, but its differences are about as far off as the measured ones are large. Against films' etch rates it's 27 kJ/mol (30%) off for Si, Ge and their compounds, and 44 (54%) too low for metals' oxides. It orders only 24 of 35 clear pairs of films rightly, and wrongly makes nitride faster than silica in dilute HF, and Ge slower than Si in H₂O₂.", "Water's own path also runs in such a bath, so a barrier above water's doesn't mean that this etchant slows the step."], "members": [{"member": "SiH₃–GeH₃", "ωB97M-V": 52.7, "PBE0-D3(BJ)": 55.5, "r²SCAN-D4": 51.6, "LC-ωPBE-D3(BJ)": 58.7, "CCSD(T)": 58.2, "ωB97M-V in C-PCM": 45.9}, {"member": "SiH₂(OH)–GeH₃", "PBE0-D3(BJ)": 45.5, "r²SCAN-D4": 37.2, "LC-ωPBE-D3(BJ)": 50.7, "CCSD(T)": 49.9, "ωB97M-V in C-PCM": 35.6}, {"member": "SiH(OH)₂–GeH₃", "ωB97M-V": 35.5, "PBE0-D3(BJ)": 38.8, "r²SCAN-D4": 31.2, "LC-ωPBE-D3(BJ)": 43.6, "CCSD(T)": 39.5, "ωB97M-V in C-PCM": 25.2}, {"member": "Si(OH)₃–GeH₃", "ωB97M-V": 35.8, "PBE0-D3(BJ)": 40.8, "r²SCAN-D4": 32.7, "LC-ωPBE-D3(BJ)": 44.7, "ωB97M-V in C-PCM": 29.1}]}]}